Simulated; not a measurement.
{"interface": "coincidence interface of tetragonal MoSi2(110) with Ti-terminated TiN(111)", "series": ["Clean interfaces of tetragonal MoSi2(110) with liners and caps", "Clean interfaces of conductors with Ti-terminated TiN(111)"], "method": "Plane-wave PAW r²SCAN in our DFT code, at 0 K, with a smooth cutoff centred on 510 eV. The cell is a superlattice of 135 atoms and 71 Å², with no vacuum. The wire, MoSi2, has its own lattice, and its partner is strained to fit. The atoms and the period were relaxed with 3×3 k-points in the plane and 0.25 eV of Gaussian smearing. The works are from single points with 5×5 k-points and 0.2 eV, extrapolated to no smearing, each with a search for lower electronic states, magnetic ones included. The superlattice's k-points are staggered along z on purpose, for which our DFT code can warn of an asymmetric mesh. A parted cell has 13 Å of vacuum and a dipole correction, and was shaken and relaxed, with the atoms at the superlattice's second interface held. No reconstruction of a bare face was searched for. r²SCAN+rVV10, PBEsol and RPBE are single points on those structures, scaled to their own volumes of MoSi2.", "search": "The learned potentials PET-MAD-XS and PET-MAD proposed forms of a slab, in three independent searches. They made 84 relaxations and 176 short anneals, over translations of one crystal and over the number of MoSi2 formula units at the interface. DFT's low forms then had 8 anneals of 20 ps on another learned potential. The orientation and the partner's termination were chosen, and not searched. The interface was kept sharp, so mixing and reaction weren't tried. The wire's termination was chosen too, and it kept its formula, though a real interface may be richer in one of its elements. r²SCAN relaxed 8 of the forms. The lowest (on the finer mesh, where several were close), or a more symmetric one within 0.03 eV of it, was closed into the superlattice, whose second interface is as cut. That was relaxed again when shaken. Nothing there was over 0.05 eV lower.", "known_errors": "On the same structures of nine interfaces with small repeats and no magnetic metal, two of them with compound wires, VASP's r²SCAN (with rVV10 for one), on other k-points, gave works of separation within 0.05 J/m², and within 1.4%, of our DFT code's. In 12 interfaces with elemental wires that were drawn at random, and in five on SiO2, further anneals of twice the length, from another seed, found no form over 0.05 eV lower. No conductor's thickness was tested. A real liner is often amorphous, off its formula, oxidised or mixed with the wire, and a small cell has no widely spaced misfit dislocations.", "lab_check": "This sort missed its lab check, of works of adhesion. Differences between pairs were off by 1.35 J/m², or 143% of their measured size. Ours was the weakest of the one to three interfaces that we calculated for a pair. Those are at 0 K, and their bare faces can be far more reactive than real ones, while most measurements were made hot.", "doubts": ["Some of these results are doubtful; see the notes after them."], "works": {"about": "The work of adhesion parts the two materials, and leaves a perfect face of MoSi2. It's also the work of separation. The last work parts the wire itself, and leaves its 12 nearest atoms in the cell on the partner, in the nearest minimum.", "work_of_adhesion_J_m2": {"r²SCAN": 4.33, "r²SCAN+rVV10": 4.85, "PBEsol": 4.51, "RPBE": 3.77}, "work_of_parting_within_the_wire_J_m2": {"r²SCAN": 3.93, "r²SCAN+rVV10": 4.49, "PBEsol": 4.34, "RPBE": 3.43}, "weaker_cut_by_the_works_of_separation_and_of_parting": {"within the wire": ["r²SCAN", "r²SCAN+rVV10", "PBEsol", "RPBE"]}}, "r²SCAN": {"surface_cells_of_wire_and_partner": [4, 9], "angle_between_their_shortest_lattice_vectors_deg": 0.1, "wire_strain_percent": 0, "partner_principal_strains_percent": [0.9, 0.6], "wire_thickness_A": 13.6, "partner_thickness_A": 9.6, "wire_atoms_in_a_full_layer": 12, "wire_atoms_added_at_the_interface": 0, "wires_outer_layers": [{"atoms": 12, "spacing_from_the_partners_first_layer_A": 2.34}], "pairs_across_the_interface": {"Mo-N": {"shortest_A": 3.6}, "Mo-Ti": {"shortest_A": 2.52, "within_3.77_A": {"pairs_per_nm2": 24.0, "mean_A": 3.26}}, "Si-N": {"shortest_A": 3.49}, "Si-Ti": {"shortest_A": 2.47, "within_3.25_A": {"pairs_per_nm2": 19.8, "mean_A": 2.66}}}, "layers": {"the wire's first layer": {"Mo": {"atoms": 4, "bader_charge_e": -0.21, "range_of_heights_A": 0.09}, "Si": {"atoms": 8, "bader_charge_e": -0.44, "range_of_heights_A": 0.35}}, "the partner's first layer": {"Ti": {"atoms": 9, "bader_charge_e": 1.43, "range_of_heights_A": 0.33}}, "the wire's middle": {"Mo": {"atoms": 8, "bader_charge_e": 0.16}, "Si": {"atoms": 16, "bader_charge_e": -0.08}}, "the partner's middle": {"N": {"atoms": 9, "bader_charge_e": -1.81}, "Ti": {"atoms": 18, "bader_charge_e": 1.82}}}, "work_functions_of_the_bare_faces_eV": {"wire": 4.1, "partner, as strained": 4.54}, "sum_of_the_sizes_of_the_atoms_moments_muB": {"joined": 0.0, "parted between the materials": 7.5, "parted within the wire": 0.0}, "with_more_or_fewer_of_the_wires_atoms": {"about": "These are on the relaxations' mesh, with atoms taken from or given to bulk MoSi2. The search's slabs have only about 8 Å of the wire, with a free face, and could slide and rebuild.", "lowest_slab_found_by_atoms_added_eV": {"-3": 3.42, "0": 0.0, "+3": 6.5, "+9": 3.39, "+12": 0.23, "+15": 6.37}}}, "structure": {"about": "The superlattice's repeat, relaxed in r²SCAN, in Å. The interface is at z = 11.58, with the wire below it, and x is the wire's [-111].", "cell": [[9.035, 0.0, 0.0], [4.496, 7.837, 0.0], [1.122, 0.65, 23.159]], "atoms": ["Si 10.590 7.779 1.294", "Si 8.357 6.486 1.301", "Mo 10.604 5.178 1.340", "Mo 3.845 1.249 1.340", "Si 6.082 7.780 1.349", "Si 8.348 3.868 1.349", "Si 3.830 6.482 1.350", "Si 6.101 2.561 1.350", "Mo 6.106 5.182 1.380", "Mo 8.344 1.245 1.382", "Si 3.815 3.855 1.409", "Si 1.605 2.575 1.418", "Mo 9.471 7.131 3.615", "Si 11.717 5.823 3.616", "Si 4.958 1.893 3.616", "Si 9.490 4.534 3.619", "Si 2.732 0.603 3.619", "Si 7.232 0.602 3.626", "Mo 7.225 3.212 3.628", "Mo 4.954 7.133 3.628", "Si 9.471 1.898 3.632", "Mo 2.709 3.214 3.634", "Si 7.211 5.822 3.635", "Si 4.983 4.532 3.642", "Si 10.579 7.772 5.873", "Mo 8.357 1.253 5.881", "Si 8.352 6.482 5.881", "Si 10.630 2.569 5.884", "Mo 3.841 1.255 5.888", "Mo 10.608 5.171 5.888", "Si 3.834 3.866 5.889", "Si 8.334 3.864 5.896", "Si 6.072 7.770 5.896", "Si 6.108 2.574 5.899", "Si 12.880 6.481 5.899", "Mo 6.091 5.173 5.900", "Si 9.461 1.892 8.097", "Si 7.251 0.612 8.106", "Mo 2.722 3.222 8.134", "Mo 9.456 7.122 8.135", "Si 4.965 1.906 8.165", "Si 11.732 5.822 8.165", "Si 2.718 0.599 8.167", "Si 9.480 4.524 8.167", "Mo 4.958 7.126 8.175", "Mo 7.221 3.219 8.175", "Si 7.205 5.818 8.214", "Si 4.972 4.525 8.221", "Si 10.594 2.549 10.172", "Si 10.616 7.794 10.193", "Mo 8.349 1.248 10.353", "Mo 10.605 5.179 10.371", "Mo 3.847 1.249 10.371", "Mo 6.088 5.172 10.447", "Si 8.379 6.499 10.484", "Si 12.851 6.517 10.495", "Si 6.125 2.532 10.495", "Si 3.763 3.825 10.513", "Si 6.049 7.853 10.521", "Si 8.395 3.803 10.521", "Ti 10.621 2.564 12.640", "Ti 10.581 7.774 12.667", "Ti 7.573 7.753 12.726", "Ti 9.066 5.175 12.726", "Ti 4.607 2.587 12.732", "Ti 12.144 5.173 12.732", "Ti 7.589 2.578 12.771", "Ti 13.620 7.764 12.771", "Ti 6.090 5.173 12.967", "N 10.606 4.302 13.866", "N 3.086 1.687 13.866", "N 9.111 1.690 13.876", "N 6.094 1.691 13.879", "N 9.086 6.908 13.879", "N 12.107 6.909 13.879", "N 7.613 4.293 13.940", "N 6.085 6.931 13.940", "N 4.568 4.291 13.943", "Ti 4.598 0.817 15.041", "Ti 10.604 6.046 15.041", "Ti 7.596 0.812 15.055", "Ti 3.083 3.431 15.086", "Ti 9.101 3.428 15.096", "Ti 1.580 0.816 15.096", "Ti 7.608 6.052 15.133", "Ti 6.087 3.412 15.134", "Ti 4.562 6.046 15.134", "N 10.592 7.780 16.297", "N 12.100 5.154 16.336", "N 4.569 2.558 16.336", "N 9.107 5.156 16.337", "N 10.611 2.558 16.337", "N 7.577 7.798 16.337", "N 7.619 2.559 16.339", "N 13.618 7.799 16.339", "N 6.091 5.173 16.378", "Ti 6.101 1.704 17.541", "Ti 12.122 6.908 17.541", "Ti 9.075 6.901 17.542", "Ti 10.608 4.301 17.578", "Ti 3.087 1.688 17.578", "Ti 9.104 1.685 17.589", "Ti 4.591 4.305 17.619", "Ti 7.589 4.300 17.634", "Ti 6.079 6.907 17.634", "N 7.619 0.826 18.731", "N 10.599 6.022 18.735", "N 4.575 0.824 18.735", "N 7.597 6.046 18.795", "N 4.576 6.045 18.796", "N 6.093 3.426 18.796", "N 3.077 3.427 18.798", "N 9.101 3.430 18.808", "N 1.582 0.815 18.808", "Ti 10.593 7.781 19.708", "Ti 12.098 5.189 19.904", "Ti 4.598 2.538 19.904", "Ti 7.581 2.529 19.942", "Ti 13.574 7.781 19.942", "Ti 9.111 5.201 19.949", "Ti 7.618 7.779 19.949", "Ti 6.102 5.180 20.008", "Ti 10.602 2.553 20.034", "Si 3.794 1.314 22.154", "Si 10.635 5.101 22.154", "Si 8.425 1.292 22.162", "Si 6.063 2.586 22.180", "Si 12.868 6.437 22.180", "Si 8.304 6.455 22.191", "Mo 10.596 7.782 22.228", "Mo 6.079 7.775 22.303", "Mo 8.341 3.868 22.303", "Mo 3.839 3.869 22.322", "Si 6.068 5.160 22.481", "Si 10.629 2.568 22.502"]}, "notes_on_the_results": {"doubts": ["For the parted cell our DFT code warned of lost_moment (in PBEsol)."]}, "run_times": ["search for the interface's forms with the learned potentials PET-MAD-XS and PET-MAD, 3 runs (111 atoms): 580 to 1,507 s each on 16 vCPUs (AMD EPYC).", "r²SCAN relaxation of a bulk crystal, in our DFT code, 2 runs (6 to 8 atoms): 11 to 17 s each on 8 vCPUs (AMD EPYC).", "r²SCAN relaxation, in our DFT code, 12 runs (108 to 135 atoms): 9 to 24 s each on one H200.", "anneals by molecular dynamics, and relaxations with a learned potential, and not DFT, 2 runs (111 to 123 atoms): 368 to 427 s each on one shared H100.", "r²SCAN single point, in our DFT code, 6 runs (111 to 135 atoms): 11 to 169 s each on one H200.", "search for the second interface's translation with the learned potential PET-MAD (135 atoms): 62 s on 8 vCPUs (AMD EPYC).", "r²SCAN relaxation, in our DFT code, 2 runs (135 atoms): 12 to 30 s each on one H100.", "r²SCAN+rVV10 relaxation of a bulk crystal, in our DFT code (6 atoms): 24 s on 8 vCPUs (AMD EPYC).", "r²SCAN+rVV10 single point, in our DFT code (135 atoms): 31 s on one H100.", "PBEsol relaxation of a bulk crystal, in our DFT code (6 atoms): 18 s on 8 vCPUs (AMD EPYC).", "PBEsol single point, in our DFT code, 2 runs (135 atoms): 22 to 32 s each on one H200.", "RPBE relaxation of a bulk crystal, in our DFT code (6 atoms): 25 s on 8 vCPUs (AMD EPYC).", "RPBE single point, in our DFT code, 3 runs (135 atoms): 21 to 50 s each on one H200.", "r²SCAN+rVV10 single point, in our DFT code, 2 runs (135 atoms): 55 to 127 s each on one H200.", "PBEsol single point, in our DFT code (135 atoms): 49 s on one H100."]}